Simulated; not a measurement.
{"formula": "Sr4MgSi2N6", "space_group": "Fddd", "property": "band gap", "method": {"name": "HSE06, without phonons or spin–orbit coupling, but for the values that name the coupling", "program": "dft", "known_error": "In our tests on 150 semiconductors to which it gave 1 to 4 eV, HSE06 missed the measured gap by 0.3 eV on average, and was up to about 1 eV too narrow in ionic ones."}, "notes": ["HSE06's band edges were sought on its k-mesh, at points where the ground state's bands lie at or near their edges, and where its own levels pointed to a narrower gap. So a place that symmetry doesn't fix is usually taken from those bands, and is only rough.", "Coordinates of k are in the reciprocal axes of the conventional cell."], "values": {"band_gap_eV": 3.07, "gap_type": "indirect", "valence_top_at": "near k = (0.47, 0, 0.01)", "conduction_bottom_at": "Γ", "least_direct_gap_eV": 3.3, "least_direct_gap_at": "Γ", "band_gap_with_spin_orbit_eV": 3.07}, "structure": {"origin_choice": 2, "cell": {"a": 7.737, "b": 10.449, "c": 19.828}, "sites": [["Sr", "16g", 0.125, 0.125, 0.2912], ["Sr", "16g", 0.125, 0.125, 0.4741], ["Mg", "8a", 0.125, 0.125, 0.125], ["Si", "16e", 0.4675, 0.125, 0.125], ["N", "16f", 0.125, 0.4979, 0.125], ["N", "32h", 0.0871, 0.3707, 0.4456]], "relaxed_in": "r²SCAN", "starting_structure": "a guess, made by putting other elements into another crystal's structure, and relaxing or resizing it with learned potentials"}, "ground_state": {"method": "r²SCAN", "program": "dft", "energy_above_hull_meV_per_atom": 0, "band_gap_eV": 2.49, "magnetic_order": "none"}, "notes_on_the_results": {"notes": ["Spin–orbit coupling doesn't change the gap in r²SCAN on this structure, and so is taken not to change HSE06's."]}, "run_times": {"this_property": ["HSE06 single point with band energies (26 atoms, 32 k-points, bands at 4 k-points): 45 s on 16 vCPUs (AMD EPYC).", "r²SCAN+SOC single point with band energies (26 atoms, 32 k-points, with a search for the band edges over many further k-points): 32 s on 16 vCPUs (AMD EPYC).", "Together these used 21 vCPU-minutes.", "Of these, the runs added for a study of the band edges with spin–orbit coupling (methods run: r²SCAN+SOC) used 8.5 vCPU-minutes.", "A calculation may also rest on runs that weren't added for it."]}}